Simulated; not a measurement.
{"formula": "Ti3TaRu4", "space_group": "I4/mmm", "property": "plasma frequency and Fermi velocity", "method": {"name": "r²SCAN", "program": "The DFT code and BoltzTraP2 26.3.1", "known_error": "In our tests on 28 metals, its plasma frequencies missed the measured ones by 13% in the median and were mostly too high, most of all in the magnets Fe and FeSn, at 1.7 and 2.6 times the measured."}, "notes": ["BoltzTraP2 interpolated the bands from 161 irreducible k-points. The sums over the Fermi surface are at 300 K, without spin–orbit coupling. The plasma frequency is Drude's, unscreened. All electrons are taken to have one mean free path λ, which isn't calculated. Correlations that make electrons heavier are left out."], "caution": "The crystal's structure or ground state is in some doubt; see the notes after the results.", "structure": {"cell": {"a": 4.368, "c": 12.356}, "sites": [["Ti", "2a", 0, 0, 0], ["Ti", "4e", 0, 0, 0.2489], ["Ta", "2b", 0, 0, 0.5], ["Ru", "8g", 0, 0.5, 0.1261]], "relaxed_in": "r²SCAN", "starting_structure": "a guess, made by putting other elements into another crystal's structure, and relaxing or resizing it with learned potentials"}, "values": {"plasma_frequency_eV": 4.45, "rms_fermi_velocity_1e5_m_per_s": 6.25, "resistivity_times_mean_free_path_1e-16_ohm_m2": 15.9, "lowest_plasma_frequency_eV": 4.42, "highest_plasma_frequency_eV": 4.51, "resistivity_times_mean_free_path_along_best_axis_1e-16_ohm_m2": 15.9, "resistivity_times_mean_free_path_along_worst_axis_1e-16_ohm_m2": 16.0}, "ground_state": {"method": "r²SCAN", "program": "dft", "energy_above_hull_meV_per_atom": 1, "magnetic_order": "none"}, "notes_on_the_results": {"notes": ["The plasma frequency is 4.42 eV in the ab plane and 4.51 along c, with a root mean square of 4.45. On their own k-mesh, these sums have 0.29 states per eV and atom at the Fermi level.", "The resistivity times λ is 15.9 × 10⁻¹⁶ Ω m² in the ab plane and 16.0 along c, with a harmonic mean of 15.9.", "The remaining notes are on the crystal's structure and ground state.", "Learned potentials relaxed some other structures of this formula and put them higher, and DFT didn't calculate them, so one may still be lower."]}, "run_times": {"this_property": ["r²SCAN single point with band energies, 2 runs (8 atoms, 400 k-points): 14 s (bands at 87 k-points) and 20 s (bands at 161 k-points) on 4 vCPUs (AMD EPYC).", "r²SCAN single point with band energies (8 atoms, 400 k-points, bands at 320 k-points): 11 s on 16 vCPUs (AMD EPYC).", "BoltzTraP2, band interpolation and Boltzmann transport, 2 runs (8 atoms, 8 bands): 9 s (87 irreducible k-points) and 13 s (161 irreducible k-points) on 4 vCPUs (AMD EPYC).", "Together these used 6.7 vCPU-minutes."]}}